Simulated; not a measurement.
{"material": "P-3m1 Ag₂BaS₂(10-11) on Pmn2₁ Cu₂HgSiSe₄(010)", "family": "junctions of semiconductors and insulators", "design": {"substrate": "Cu2HgSiSe4", "film": "Ag2BaS2", "fit": 1}, "method": "One abrupt interface between two stoichiometric slabs in vacuum, at 0 K, with the film strained to the substrate. Indices are on the axes of each space group's standard setting. Each crystal was relaxed beforehand in r²SCAN+rVV10 in VASP. The learned potential PET-MAD ranked its faces and endings, and with D3 chose the arrangement, and but for magnetic metals and some other magnets set the film's thinning and inner displacements and each slab's far face, which DFT holds as they are. r²SCAN+rVV10 in our DFT code (PAW, 480 eV, dipole correction) relaxed up to 6 Å on each side of the interface, and the same atoms of each slab alone, for up to three pairs of endings. The values are those of the pair with the highest work of separation less the cost of its two cuts, which is the potential's less what the bare slabs gain in DFT. Band edges are those of the unstrained bulk crystals in HSE06, plus any spin–orbit shift from r²SCAN in VASP, lined up by the atoms' potentials in each slab's middle, and followed to the interface along any field there.", "check_against_measurements": {"summary": "The valence offsets were compared with published measurements on 103 pairs, whatever face was measured, and the conduction offsets on 40, many of them derived from measured gaps. They were 0.91 and 0.93 eV off (root mean square). Half of the valence offsets were within 0.38 eV, but 19 missed by over 1 eV, and the worst by 3.9 eV. Sorted afterwards, those with a face that is said to be made neutral by a partly filled plane, or with a warning of a field, did no better than predicting no change, and those with a gap of over 6 eV were about 1.2 eV off. The work and the dipole are unchecked. About a fifth of the library was added after this comparison: most of its magnets, ordered alloys and semimetals, every crystal of over 24 atoms, and those with Pr, Nd or a noble gas.", "properties": {"valence offset": {"bar": "missed, with a mean error in a change of 0.92 eV, against a bar of 0.35 and 1.76 for predicting no change", "least_change_taken_as_resolved": "0.95 eV"}, "conduction offset": {"bar": "missed, with a mean error in a change of 0.70 eV, against a bar of 0.35 and 1.42 for predicting no change", "least_change_taken_as_resolved": "0.95 eV"}}}, "warnings": ["Spin–orbit coupling may close or invert Cu₂HgSiSe₄'s gap, which these edges don't allow for, so they may be out by a few tenths of an eV.", "Nothing tests how far the two crystals would react in time, or whether this interface could be grown. Other faces, endings or oxygen contents can give very different values."], "substrate": {"formula": "Cu2HgSiSe4", "space_group": "Pmn2_1", "lattice_lengths_A": [8.003, 6.772, 6.574], "face": "(010)", "cells_in_the_ending": 1, "outer_planes_before_relaxing": "Cu₂Se₂, SiSe at 1.0 Å, HgSe at 1.3 Å", "on_the_relaxed_bare_face": "each element's outermost atom lies at a depth of 0.0 Å for Se, 0.9 Å for Cu, 1.1 Å for Si and 1.3 Å for Hg", "hse06_gap_eV": 1.04, "r2scan_rvv10_gap_without_spin_orbit_coupling_eV": 0.31, "spin_orbit_coupling_included": true, "bare_ionisation_energy_eV": 5.54, "bare_electron_affinity_eV": 4.5}, "film": {"formula": "Ag2BaS2", "space_group": "P-3m1", "lattice_lengths_A": [4.353, 4.353, 7.203], "face": "(10-11)", "cells_in_the_ending": 1, "outer_planes_before_relaxing": "Ag, BaS at 0.8 Å, S at 1.2 Å, Ag at 1.9 Å", "on_the_relaxed_bare_face": "each element's outermost atom lies at a depth of 0.0 Å for S, 0.2 Å for Ag and 0.3 Å for Ba", "note": "The lattice lengths are the unstrained crystal's, and the bare levels the strained film's.", "hse06_gap_eV": 1.99, "r2scan_rvv10_gap_without_spin_orbit_coupling_eV": 1.36, "spin_orbit_coupling_included": true, "bare_ionisation_energy_eV": 4.8, "bare_electron_affinity_eV": 2.81}, "fit": "3 cells of Ag₂BaS₂(10-11) on 2 of Cu₂HgSiSe₄(010), with [01-1-1] along [101], in 105.2 Å² and 233 atoms; the film is strained by +0.7% and −1.6% in the plane and +0.1% along its normal", "values": {"valence_offset_eV": 0.24, "conduction_offset_eV": 1.19, "work_of_separation_J_per_m2": 0.43, "shortest_distance_across_A": 2.28, "interface_dipole_eV": -0.5, "alignment": "staggered (type II), with the lower conduction edge in Cu₂HgSiSe₄ and the higher valence edge in Ag₂BaS₂"}, "standard_errors": {}, "definitions": {"valence_offset_eV": "The film's valence edge less the substrate's.", "conduction_offset_eV": "The film's conduction edge less the substrate's.", "work_of_separation_J_per_m2": "The energy to part the interface into two relaxed slabs, with the film still strained.", "shortest_distance_across_A": "The shortest distance between an atom of the substrate and one of the film.", "interface_dipole_eV": "How far joining raises the film's levels against the substrate's, from where a common vacuum level puts them."}, "search": ["the learned potential PET-MAD, with D3's dispersion, relaxed 32 placings, and has a work of separation of 0.50 J/m² for this one", "Cu₂HgSiSe₄ ends, before relaxing and in one cell of its face, in Cu₂Se₂, SiSe at 1.0 Å, HgSe at 1.3 Å", "Ag₂BaS₂ ends, before relaxing and in one cell of its face, in Ag, BaS at 0.8 Å, S at 1.2 Å, Ag at 1.9 Å"], "other_endings": [], "bonding": "shortest distance across 2.28 Å (S–Cu, the film's atom first); contacts within 1.17 times their covalent radii and 0.7 Å of both atoms' shortest: S–Cu 1.0 per nm² at 2.28 Å, Ag–Se 1.0 per nm² at 3.09 Å, Ba–Se 4.8 per nm² at 3.22–3.90 Å, Ba–Cu 1.0 per nm² at 3.68 Å", "structure": {"cell_A": [[6.574, 8.003, 0.0], [-6.574, 8.003, 0.0], [0.0, 0.0, 61.44]], "symbols": "Se Se Cu Cu Se Si Hg Se Se Hg Si Se Cu Cu Se Se Se Se Cu Cu Se Si Hg Se Se Hg Si Se Cu Cu Se Se Se Se Cu Cu Se Si Hg Se Se Hg Si Se Cu Cu Se Se Se Se Cu Cu Se Si Hg Se Se Hg Si Se Cu Cu Se Se Se Se Cu Cu Se Si Hg Se Se Hg Si Se Cu Cu Se Se Se Se Cu Cu Se Si Hg Se Se Hg Si Se Cu Cu Se Se Se Se Cu Cu Se Si Hg Se Se Hg Si Se Cu Cu Se Se Se Se Cu Cu Se Si Hg Se Se Hg Si Se Cu Cu Se Se Ag S Ba S Ag Ag S Ba S Ag Ag S Ba S Ag Ag S Ba S Ag Ag S Ba S Ag Ag S Ba S Ag Ag S Ba S Ag Ag S Ba S Ag Ag S Ba S Ag Ag S Ba S Ag Ag S Ba S Ag Ag S Ba S Ag Ag S Ba S Ag Ag S Ba S Ag Ag S Ba S Ag Ag S Ba S Ag Ag S Ba S Ag Ag S Ba S Ag Ag S Ba S Ag Ag S Ba S Ag Ag S Ba S Ag", "substrate_atoms": 128, "positions_from_the_learned_potential_A": [[0.91, 2.2, 6.52], [0.91, 5.8, 6.52], [-3.51, 10.08, 7.39], [3.06, 5.92, 7.39], [-2.19, 12.0, 7.24], [0.09, 4.0, 7.65], [0.13, 8.01, 7.81], [-2.58, 8.0, 7.95], [0.62, 4.0, 9.9], [-3.28, 12.0, 9.78], [-3.24, 8.0, 10.14], [-5.53, 8.0, 10.33], [0.01, 2.01, 11.08], [0.01, 5.99, 11.08], [-2.38, 9.82, 11.21], [4.2, 6.19, 11.21], [0.91, 2.19, 13.33], [0.91, 5.82, 13.33], [-3.28, 10.0, 13.46], [3.29, 6.01, 13.46], [-2.24, 12.0, 14.23], [0.05, 4.0, 14.44], [-0.01, 8.0, 14.63], [-2.67, 8.0, 14.64], [0.62, 4.0, 16.67], [3.28, 4.0, 16.68], [-3.23, 8.0, 16.87], [-5.53, 8.0, 17.08], [0.01, 2.01, 17.85], [0.01, 5.99, 17.85], [-2.38, 9.82, 17.98], [4.2, 6.19, 17.98], [0.91, 2.19, 20.1], [0.91, 5.82, 20.1], [-3.28, 10.0, 20.23], [3.29, 6.01, 20.23], [-2.24, 12.0, 21.0], [0.05, 4.0, 21.22], [-0.01, 8.0, 21.4], [-2.67, 8.0, 21.41], [0.62, 4.0, 23.44], [3.28, 4.0, 23.45], [-3.23, 8.0, 23.64], [-5.53, 8.0, 23.86], [0.01, 2.01, 24.63], [0.01, 5.99, 24.63], [-2.38, 9.82, 24.76], [4.2, 6.19, 24.76], [0.91, 2.19, 26.87], [0.91, 5.82, 26.87], [-3.29, 10.02, 26.98], [3.28, 6.08, 26.99], [-2.21, 12.05, 27.65], [0.04, 3.99, 27.95], [-0.01, 8.01, 28.29], [-2.7, 8.02, 28.11], [0.68, 3.9, 30.17], [-3.25, 11.86, 30.06], [-3.22, 7.98, 30.34], [-5.49, 7.78, 30.79], [-0.09, 1.79, 30.94], [-0.11, 6.08, 30.56], [-2.37, 9.79, 31.43], [4.28, 6.09, 31.28], [0.91, 10.21, 6.52], [0.91, 13.81, 6.52], [3.06, 10.08, 7.39], [-3.51, 5.92, 7.39], [-2.19, 4.0, 7.24], [0.09, 12.01, 7.65], [-6.45, 8.01, 7.81], [3.99, 8.0, 7.95], [0.62, 12.01, 9.9], [3.29, 12.0, 9.78], [3.33, 8.0, 10.14], [1.05, 8.0, 10.33], [0.01, 10.01, 11.08], [0.01, 14.0, 11.08], [4.2, 9.82, 11.21], [-2.38, 6.19, 11.21], [0.91, 10.19, 13.33], [0.91, 13.82, 13.33], [3.29, 10.0, 13.46], [-3.28, 6.01, 13.46], [-2.24, 4.0, 14.23], [0.05, 12.0, 14.44], [6.56, 8.0, 14.63], [3.91, 8.0, 14.64], [0.62, 12.0, 16.67], [3.28, 12.0, 16.68], [3.34, 8.0, 16.87], [1.05, 8.0, 17.08], [0.01, 10.01, 17.85], [0.01, 14.0, 17.85], [4.2, 9.82, 17.98], [-2.38, 6.19, 17.98], [0.91, 10.19, 20.1], [0.91, 13.82, 20.1], [3.29, 10.0, 20.23], [-3.28, 6.01, 20.23], [-2.24, 4.0, 21.0], [0.05, 12.0, 21.22], [6.56, 8.0, 21.4], [3.91, 8.0, 21.41], [0.62, 12.0, 23.44], [3.28, 12.0, 23.45], [3.34, 8.0, 23.64], [1.05, 8.0, 23.86], [0.01, 10.01, 24.63], [0.01, 14.0, 24.63], [4.2, 9.82, 24.76], [-2.38, 6.19, 24.76], [0.91, 10.19, 26.87], [0.91, 13.82, 26.87], [3.29, 10.05, 26.98], [-3.29, 6.02, 26.98], [-2.24, 4.03, 27.79], [0.06, 12.01, 27.95], [-0.0, 16.0, 28.24], [3.9, 8.07, 28.15], [0.67, 11.94, 30.16], [3.32, 11.82, 30.27], [3.46, 7.99, 30.4], [1.19, 7.96, 30.92], [-0.18, 9.8, 30.61], [0.06, 13.72, 31.73], [4.26, 9.74, 31.64], [-2.3, 6.18, 31.39], [2.41, 12.28, 54.75], [-1.97, 3.02, 54.92], [2.41, 8.89, 54.65], [4.6, 6.76, 54.26], [-1.97, 5.53, 53.39], [-1.98, 2.69, 52.32], [2.41, 9.4, 51.52], [4.6, 7.24, 51.18], [-1.97, 5.01, 50.88], [2.41, 11.74, 50.22], [2.41, 8.94, 48.81], [4.6, 7.64, 48.09], [-1.97, 5.47, 47.84], [2.41, 11.3, 47.59], [4.6, 10.02, 46.87], [4.6, 7.22, 45.46], [-1.97, 5.92, 44.75], [2.41, 11.76, 44.5], [4.6, 9.58, 44.25], [2.41, 8.3, 43.53], [-1.97, 5.5, 42.12], [2.41, 12.2, 41.4], [4.6, 10.04, 41.16], [2.41, 7.86, 40.9], [-4.16, 6.58, 40.19], [2.41, 11.78, 38.78], [-1.98, 2.48, 38.14], [2.41, 8.28, 37.81], [-4.19, 6.1, 37.44], [-1.96, 4.88, 36.77], [4.59, 10.09, 35.57], [2.34, 8.82, 34.8], [-4.1, 6.72, 34.19], [-1.97, 4.39, 34.23], [2.32, 11.22, 33.98], [0.22, 4.27, 54.75], [2.41, 3.02, 54.92], [0.22, 0.88, 54.65], [-4.16, 6.76, 54.26], [2.41, 5.53, 53.39], [-4.17, 10.7, 52.32], [0.22, 1.4, 51.52], [-4.16, 7.24, 51.18], [2.41, 5.01, 50.88], [0.22, 3.74, 50.22], [0.22, 0.93, 48.81], [-4.17, 7.64, 48.09], [2.41, 5.47, 47.84], [0.22, 3.3, 47.59], [-4.16, 10.02, 46.87], [-4.17, 7.22, 45.46], [2.41, 5.92, 44.75], [0.22, 3.75, 44.5], [-4.16, 9.58, 44.25], [0.22, 0.3, 43.53], [2.41, 5.5, 42.12], [0.22, 4.2, 41.4], [-4.16, 10.04, 41.16], [-6.35, 7.86, 40.9], [0.22, 6.58, 40.19], [0.22, 3.78, 38.78], [-4.16, 10.5, 38.13], [0.23, 0.29, 37.79], [0.22, 6.13, 37.49], [2.38, 4.84, 36.71], [-4.15, 10.07, 35.55], [0.23, 0.77, 34.77], [0.2, 6.63, 34.15], [2.4, 4.45, 34.14], [0.24, 3.14, 33.88], [-1.97, 12.28, 54.75], [0.22, 11.02, 54.92], [-1.97, 8.89, 54.65], [0.22, 6.76, 54.26], [0.22, 13.53, 53.39], [0.22, 10.7, 52.32], [-1.97, 9.4, 51.52], [0.22, 7.24, 51.18], [0.22, 13.01, 50.88], [-1.97, 11.74, 50.22], [-1.97, 8.94, 48.81], [0.22, 7.64, 48.09], [0.22, 13.48, 47.84], [-1.97, 11.3, 47.59], [0.22, 10.02, 46.87], [0.22, 7.22, 45.46], [0.22, 13.93, 44.75], [-1.97, 11.76, 44.5], [0.22, 9.58, 44.25], [-1.97, 8.3, 43.53], [0.22, 13.5, 42.12], [-1.97, 12.2, 41.4], [0.22, 10.04, 41.16], [-1.97, 7.86, 40.9], [4.6, 6.58, 40.19], [-1.97, 11.78, 38.78], [0.22, 10.54, 38.1], [-1.99, 8.27, 37.82], [4.62, 6.09, 37.5], [0.23, 12.83, 36.62], [0.2, 10.0, 35.61], [-1.93, 8.8, 34.84], [4.54, 6.72, 34.4], [0.23, 12.63, 33.76], [-1.91, 11.24, 34.0]], "relaxed_positions_A": [[0.91, 2.2, 6.52], [0.91, 5.8, 6.52], [-3.51, 10.08, 7.39], [3.06, 5.92, 7.39], [-2.19, 12.0, 7.24], [0.09, 4.0, 7.65], [0.13, 8.01, 7.81], [-2.58, 8.0, 7.95], [0.62, 4.0, 9.9], [-3.28, 12.0, 9.78], [-3.24, 8.0, 10.14], [-5.53, 8.0, 10.33], [0.01, 2.01, 11.08], [0.01, 5.99, 11.08], [-2.38, 9.82, 11.21], [4.2, 6.19, 11.21], [0.91, 2.19, 13.33], [0.91, 5.82, 13.33], [-3.28, 10.0, 13.46], [3.29, 6.01, 13.46], [-2.24, 12.0, 14.23], [0.05, 4.0, 14.44], [-0.01, 8.0, 14.63], [-2.67, 8.0, 14.64], [0.62, 4.0, 16.67], [3.28, 4.0, 16.68], [-3.23, 8.0, 16.87], [-5.53, 8.0, 17.08], [0.01, 2.01, 17.85], [0.01, 5.99, 17.85], [-2.38, 9.82, 17.98], [4.2, 6.19, 17.98], [0.91, 2.19, 20.1], [0.91, 5.82, 20.1], [-3.28, 10.0, 20.23], [3.29, 6.01, 20.23], [-2.24, 12.0, 21.0], [0.05, 4.0, 21.22], [-0.01, 8.0, 21.4], [-2.67, 8.0, 21.41], [0.62, 4.0, 23.44], [3.28, 4.0, 23.45], [-3.23, 8.0, 23.64], [-5.53, 8.0, 23.86], [0.01, 2.01, 24.63], [0.01, 5.99, 24.63], [-2.38, 9.82, 24.76], [4.2, 6.19, 24.76], [0.91, 2.19, 26.87], [0.91, 5.82, 26.87], [-3.28, 10.03, 26.99], [3.29, 6.08, 27.0], [-2.21, 12.05, 27.68], [0.05, 3.99, 27.97], [0.02, 8.01, 28.3], [-2.66, 8.03, 28.1], [0.69, 3.9, 30.19], [-3.23, 11.86, 30.12], [-3.2, 7.99, 30.33], [-5.48, 7.79, 30.77], [-0.08, 1.8, 31.01], [-0.11, 6.06, 30.62], [-2.39, 9.78, 31.48], [4.29, 6.1, 31.27], [0.91, 10.21, 6.52], [0.91, 13.81, 6.52], [3.06, 10.08, 7.39], [-3.51, 5.92, 7.39], [-2.19, 4.0, 7.24], [0.09, 12.01, 7.65], [-6.45, 8.01, 7.81], [3.99, 8.0, 7.95], [0.62, 12.01, 9.9], [3.29, 12.0, 9.78], [3.33, 8.0, 10.14], [1.05, 8.0, 10.33], [0.01, 10.01, 11.08], [0.01, 14.0, 11.08], [4.2, 9.82, 11.21], [-2.38, 6.19, 11.21], [0.91, 10.19, 13.33], [0.91, 13.82, 13.33], [3.29, 10.0, 13.46], [-3.28, 6.01, 13.46], [-2.24, 4.0, 14.23], [0.05, 12.0, 14.44], [6.56, 8.0, 14.63], [3.91, 8.0, 14.64], [0.62, 12.0, 16.67], [3.28, 12.0, 16.68], [3.34, 8.0, 16.87], [1.05, 8.0, 17.08], [0.01, 10.01, 17.85], [0.01, 14.0, 17.85], [4.2, 9.82, 17.98], [-2.38, 6.19, 17.98], [0.91, 10.19, 20.1], [0.91, 13.82, 20.1], [3.29, 10.0, 20.23], [-3.28, 6.01, 20.23], [-2.24, 4.0, 21.0], [0.05, 12.0, 21.22], [6.56, 8.0, 21.4], [3.91, 8.0, 21.41], [0.62, 12.0, 23.44], [3.28, 12.0, 23.45], [3.34, 8.0, 23.64], [1.05, 8.0, 23.86], [0.01, 10.01, 24.63], [0.01, 14.0, 24.63], [4.2, 9.82, 24.76], [-2.38, 6.19, 24.76], [0.91, 10.19, 26.87], [0.91, 13.82, 26.87], [3.29, 10.06, 26.98], [-3.29, 6.02, 26.99], [-2.24, 4.03, 27.8], [0.07, 12.01, 27.97], [0.02, 16.0, 28.27], [3.92, 8.07, 28.13], [0.7, 11.96, 30.17], [3.37, 11.83, 30.31], [3.47, 7.99, 30.38], [1.17, 7.97, 30.87], [-0.18, 9.86, 30.72], [0.08, 13.72, 31.73], [4.25, 9.73, 31.64], [-2.32, 6.18, 31.41], [2.4, 12.3, 54.74], [-1.98, 3.05, 54.92], [2.4, 8.92, 54.65], [4.6, 6.79, 54.26], [-1.98, 5.56, 53.39], [-1.98, 2.72, 52.31], [2.4, 9.43, 51.52], [4.59, 7.27, 51.18], [-1.98, 5.04, 50.88], [2.4, 11.77, 50.21], [2.4, 8.97, 48.8], [4.59, 7.67, 48.09], [-1.98, 5.5, 47.84], [2.4, 11.33, 47.59], [4.6, 10.05, 46.87], [4.59, 7.24, 45.46], [-1.98, 5.95, 44.75], [2.4, 11.78, 44.5], [4.6, 9.61, 44.24], [2.4, 8.33, 43.53], [-1.98, 5.52, 42.12], [2.4, 12.23, 41.4], [4.59, 10.06, 41.15], [2.4, 7.89, 40.9], [-4.17, 6.61, 40.19], [2.4, 11.81, 38.78], [-1.98, 2.5, 38.12], [2.41, 8.29, 37.82], [-4.19, 6.12, 37.43], [-1.96, 4.85, 36.77], [4.59, 10.1, 35.56], [2.34, 8.83, 34.78], [-4.11, 6.73, 34.27], [-1.98, 4.41, 34.21], [2.3, 11.26, 34.05], [0.21, 4.3, 54.74], [2.4, 3.05, 54.92], [0.21, 0.91, 54.65], [-4.17, 6.79, 54.26], [2.4, 5.56, 53.39], [-4.18, 10.72, 52.31], [0.21, 1.43, 51.52], [-4.17, 7.27, 51.18], [2.4, 5.04, 50.88], [0.21, 3.77, 50.21], [0.21, 0.96, 48.8], [-4.17, 7.67, 48.09], [2.4, 5.5, 47.84], [0.21, 3.33, 47.59], [-4.17, 10.05, 46.87], [-4.17, 7.24, 45.46], [2.4, 5.95, 44.75], [0.21, 3.78, 44.5], [-4.17, 9.61, 44.24], [0.21, 0.33, 43.53], [2.4, 5.52, 42.12], [0.21, 4.23, 41.4], [-4.17, 10.06, 41.15], [-6.36, 7.89, 40.9], [0.21, 6.61, 40.19], [0.21, 3.8, 38.78], [-4.17, 10.53, 38.11], [0.22, 0.31, 37.8], [0.22, 6.14, 37.48], [2.37, 4.83, 36.69], [-4.16, 10.1, 35.53], [0.23, 0.79, 34.74], [0.19, 6.64, 34.24], [2.4, 4.47, 34.11], [0.23, 3.19, 33.95], [-1.98, 12.3, 54.74], [0.21, 11.05, 54.92], [-1.98, 8.92, 54.65], [0.21, 6.79, 54.26], [0.21, 13.56, 53.39], [0.21, 10.72, 52.31], [-1.98, 9.43, 51.52], [0.21, 7.27, 51.18], [0.21, 13.04, 50.88], [-1.98, 11.77, 50.21], [-1.98, 8.97, 48.8], [0.21, 7.67, 48.09], [0.21, 13.5, 47.84], [-1.98, 11.33, 47.59], [0.21, 10.05, 46.87], [0.21, 7.24, 45.46], [0.21, 13.95, 44.75], [-1.98, 11.78, 44.5], [0.21, 9.61, 44.24], [-1.98, 8.33, 43.53], [0.21, 13.53, 42.12], [-1.98, 12.23, 41.4], [0.21, 10.06, 41.15], [-1.98, 7.89, 40.9], [4.6, 6.61, 40.19], [-1.98, 11.81, 38.78], [0.21, 10.55, 38.08], [-1.99, 8.29, 37.84], [4.61, 6.11, 37.48], [0.22, 12.82, 36.71], [0.22, 9.99, 35.59], [-1.94, 8.83, 34.84], [4.54, 6.74, 34.41], [0.23, 12.65, 33.75], [-1.88, 11.3, 34.12]], "largest_force_eV_per_A": 0.021}, "run_times": ["structure search with the learned potential PET-MAD and D3 (233 atoms): 330 s on 16 vCPUs (AMD EPYC).", "r²SCAN+rVV10 potentials and edges of a bulk crystal in our DFT code, 2 runs (5 to 16 atoms): 6 to 11 s each on 16 vCPUs (AMD EPYC).", "HSE06 band edges of a bulk crystal in our DFT code, 2 runs (5 to 16 atoms): 7 to 12 s each on 16 vCPUs (AMD EPYC).", "r²SCAN+rVV10 relaxation of a slab in our DFT code, 3 runs (105 to 233 atoms): 104 to 1,539 s each on 16 vCPUs (AMD EPYC).", "r²SCAN+rVV10 single point of a slab in our DFT code, 3 runs (105 to 233 atoms): 48 to 654 s each on 16 vCPUs (AMD EPYC, Intel Xeon)."]}